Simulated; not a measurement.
{"material": "amorphous Sr₄₄Si₃₇Al₁₉ oxide", "family": "silicate, aluminate and oxynitride glasses", "design": {"Al": 19, "Mg": 0, "Sr": 44, "La": 0, "Y": 0, "Sc": 0, "Ta": 0, "Ti": 0, "nitrogen": 0}, "nominal_atomic_percent": {"Sr": 17.85, "Si": 15.01, "Al": 7.71, "O": 59.43}, "method": "One small cell of this glass, which a learned potential quenched from the melt. r²SCAN in the DFT code relaxed the atoms without spin, in a cell whose volume the potential had set, and HSE06 was run on the result. A gap lies between a cell's highest filled and lowest empty levels at Γ, so tail and defect states count. The formation energy is from the elements' crystals and O₂ and N₂ molecules, with no correction. The quench is many orders of magnitude faster than any real melt's, and the glass has no hydrogen or pores, so a deposited film may be denser or lighter. This composition may crystallise or unmix when it is really melted.", "check_against_measurements": "None of these values has been checked against measurements.", "atoms_in_the_cell": {"Al": 6, "O": 47, "Si": 12, "Sr": 14}, "shows_crystalline_order": false, "formation_energy_ev_per_atom": -3.154, "r2scan_gap_ev": 4.191, "hse06_gap_ev": 5.237, "relaxation": {"converged": true, "steps": 8, "energy_change_ev": -0.08, "largest_force_left_ev_per_angstrom": 0.012}, "structure_from_the_learned_potential": {"cubic_cell_side_angstrom": 10.576, "positions_angstrom": {"Al": [[8.143, 7.348, 2.089], [7.347, 10.282, 2.82], [0.761, 4.376, 8.904], [5.24, 7.896, 2.23], [8.981, 5.123, 7.513], [8.09, 8.397, 9.475]], "O": [[1.613, 5.978, 3.907], [0.123, 3.923, 3.394], [6.865, 8.65, 2.244], [1.952, 8.844, 3.38], [6.516, 0.782, 1.695], [6.976, 1.864, 9.836], [2.175, 4.787, 1.685], [2.941, 10.088, 8.44], [6.74, 8.144, 8.483], [4.544, 1.44, 5.596], [0.223, 9.449, 0.546], [5.58, 6.286, 1.517], [2.081, 4.474, 7.702], [9.518, 8.646, 8.511], [9.927, 1.345, 0.201], [2.636, 0.537, 1.971], [9.618, 1.146, 5.392], [5.505, 4.307, 3.507], [4.031, 3.088, 0.644], [0.817, 0.798, 7.74], [2.394, 10.552, 5.794], [3.397, 5.275, 9.848], [9.022, 10.569, 2.284], [7.488, 2.225, 4.121], [8.099, 10.018, 10.46], [8.462, 7.179, 0.267], [10.286, 6.346, 7.272], [10.544, 5.556, 10.046], [3.835, 8.679, 1.601], [7.519, 6.11, 3.212], [5.139, 7.044, 3.838], [1.092, 8.679, 6.986], [8.08, 5.37, 9.0], [2.591, 3.402, 4.042], [8.368, 4.598, 0.879], [3.982, 6.337, 7.442], [10.039, 3.714, 7.887], [7.934, 5.217, 6.156], [9.667, 7.659, 2.788], [7.295, 1.441, 6.685], [4.736, 3.793, 8.047], [5.445, 10.306, 9.989], [7.491, 10.246, 4.562], [4.22, 10.135, 3.778], [4.684, 9.311, 6.237], [9.312, 8.229, 5.839], [1.603, 3.352, 10.1]], "Si": [[3.053, 9.735, 2.638], [4.041, 10.513, 5.391], [7.986, 1.144, 5.227], [9.586, 10.451, 0.739], [6.653, 0.511, 0.078], [3.586, 4.949, 8.159], [1.666, 4.47, 3.285], [8.944, 5.599, 10.362], [1.792, 10.172, 7.322], [5.926, 5.752, 3.073], [2.827, 4.089, 0.334], [10.154, 7.974, 7.191]], "Sr": [[1.111, 7.317, 1.56], [8.984, 2.741, 2.235], [6.073, 4.211, 10.287], [4.456, 8.266, 9.063], [3.021, 7.295, 5.347], [9.663, 5.941, 4.534], [4.412, 2.171, 2.923], [1.826, 0.859, 10.33], [6.812, 7.97, 6.062], [5.138, 1.211, 8.023], [10.377, 9.635, 4.198], [6.147, 3.614, 5.76], [9.103, 1.445, 8.348], [1.092, 2.551, 5.872]]}}, "structure_relaxed_by_dft": {"cubic_cell_side_angstrom": 10.576, "positions_angstrom": {"Al": [[8.145, 7.376, 2.085], [7.345, 10.322, 2.825], [0.738, 4.367, 8.899], [5.227, 7.93, 2.232], [8.98, 5.122, 7.498], [8.132, 8.405, 9.474]], "O": [[1.601, 5.982, 3.892], [0.121, 3.926, 3.397], [6.864, 8.676, 2.254], [1.931, 8.827, 3.419], [6.495, 0.777, 1.674], [6.951, 1.839, 9.82], [2.163, 4.777, 1.68], [2.947, 10.127, 8.465], [6.813, 8.175, 8.434], [4.56, 1.439, 5.606], [0.218, 9.459, 0.573], [5.584, 6.325, 1.497], [2.073, 4.439, 7.704], [9.584, 8.604, 8.549], [9.92, 1.359, 0.208], [2.607, 0.538, 2.041], [9.607, 1.177, 5.345], [5.518, 4.323, 3.461], [4.005, 3.068, 0.665], [0.781, 0.76, 7.735], [2.412, 10.533, 5.821], [3.393, 5.24, 9.843], [9.02, 0.027, 2.289], [7.44, 2.186, 4.086], [8.105, 10.016, 10.464], [8.443, 7.178, 0.271], [10.318, 6.319, 7.283], [10.508, 5.542, 10.048], [3.811, 8.706, 1.634], [7.524, 6.129, 3.196], [5.142, 7.048, 3.83], [1.151, 8.645, 7.027], [8.061, 5.389, 8.977], [2.595, 3.419, 4.048], [8.314, 4.606, 0.865], [3.973, 6.305, 7.421], [10.02, 3.703, 7.878], [7.952, 5.176, 6.133], [9.666, 7.679, 2.796], [7.301, 1.451, 6.669], [4.732, 3.779, 8.038], [5.444, 10.269, 9.989], [7.512, 10.229, 4.573], [4.217, 10.092, 3.829], [4.72, 9.334, 6.316], [9.368, 8.231, 5.874], [1.586, 3.342, 10.1]], "Si": [[3.037, 9.733, 2.691], [4.059, 10.509, 5.431], [7.984, 1.156, 5.212], [9.584, 10.463, 0.749], [6.641, 0.486, 0.068], [3.576, 4.924, 8.153], [1.659, 4.473, 3.284], [8.907, 5.597, 10.349], [1.797, 10.165, 7.342], [5.933, 5.771, 3.039], [2.805, 4.069, 0.338], [10.208, 7.947, 7.221]], "Sr": [[1.106, 7.315, 1.574], [8.987, 2.756, 2.224], [6.046, 4.2, 10.282], [4.508, 8.291, 8.897], [3.014, 7.286, 5.314], [9.663, 5.946, 4.528], [4.396, 2.168, 2.949], [1.816, 0.834, 10.365], [6.879, 8.06, 6.011], [5.163, 1.22, 8.031], [10.367, 9.662, 4.204], [6.14, 3.623, 5.732], [9.101, 1.442, 8.346], [1.082, 2.562, 5.864]]}}, "run_times": ["a learned potential's quench at 7 K/ps in LAMMPS, 4 melts to a run, 4 runs (397 to 402 atoms): 3,355 to 4,379 s each on 4 vCPUs (AMD EPYC).", "a learned potential's quench of 6 small cells in LAMMPS (79 atoms): 188 s on 4 vCPUs (AMD EPYC).", "r²SCAN relaxation, 6 runs (79 to 81 atoms): 35 to 93 s each on 16 vCPUs (AMD EPYC, Intel Xeon).", "r²SCAN single point, 6 runs (79 to 81 atoms): 9 to 18 s each on 16 vCPUs (AMD EPYC, Intel Xeon).", "HSE06 single point, 6 runs (79 to 81 atoms): 14 to 34 s each on 16 vCPUs (AMD EPYC, Intel Xeon)."]}